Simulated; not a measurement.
{"series": "Adsorption of the methylaluminium chlorides on AlN(0001), with OH on three in four of the top Al atoms and H₂O on the rest", "what_changes": "the number of Cl", "about": "These values are gathered from the members' own records, and the series may have further members that aren't given here. A pair of members is compared in the methods that have both. The methods disagree on it if two put it in opposite orders, each by more than any stated margin, and it's otherwise too close to tell if one is within that margin. Signs are counted likewise. A percentage is null where the mean size is within the margin. Agreement between methods doesn't show that they're right.", "quantities": [{"quantity": "adsorption energy, in eV", "methods_and_checks": ["Plane-wave PAW DFT, with one adsorbate in a periodic slab's cell. A learned potential proposed the poses, r²SCAN+rVV10 relaxed the best, and the other functionals took its lowest structure, which they relaxed again on metals and left as it was elsewhere, so another form may be lower in them. Each value is for the lowest structure found in which the adsorbate stays whole, counted from the clean slab and the free adsorbate, and is negative for binding. A member that reacted in every start, or in effect in its lowest structure, is missing. Reactions weren't searched for and no barrier was calculated, so a member with no remark on a lower product may be only metastable too. Members can also differ in their cell, as each one's coverage shows, and unlike surfaces in their slab's thickness and in how fully they're ended."], "members": [{"member": "AlMe3", "note": "1.0 per nm²; Al bonded to the surface's O at 1.93 Å; counted from a metastable form of the clean slab; counted from the monomer, though its vapour can be largely dimers; its class is unchecked against measurements", "r²SCAN+rVV10": -1.38, "rev-vdW-DF2": -1.15, "RPBE-D3": -1.01, "HSE06-D3": -1.39, "ωB97M-V": -1.3}, {"member": "AlMe2Cl", "note": "1.0 per nm²; Al bonded to the surface's O at 1.87 Å, hydrogen-bonded; counted from a metastable form of the clean slab; counted from the monomer, though its vapour can be largely dimers; its class is unchecked against measurements", "r²SCAN+rVV10": -1.79, "rev-vdW-DF2": -1.58, "RPBE-D3": -1.37, "HSE06-D3": -1.87, "ωB97M-V": -1.66}, {"member": "AlCl3", "note": "1.0 per nm²; Al bonded to the surface's O at 1.95 Å, hydrogen-bonded, with 1 O–H bond of the slab opened; counted from a metastable form of the clean slab; counted from the monomer, though its vapour can be largely dimers; its class is unchecked against measurements", "r²SCAN+rVV10": -2.94, "rev-vdW-DF2": -2.59, "RPBE-D3": -2.29, "HSE06-D3": -3.04, "ωB97M-V": -2.9}], "agreement": {"margin": 0.05, "all methods": {"on_each_member's_sign": {"agree": 3, "disagree": 0}, "on_each_pair's_order": {"agree": 3, "disagree": 0}}, "rev-vdW-DF2 against r²SCAN+rVV10": {"on_each_member's_sign": {"agree": 3, "disagree": 0}, "on_each_pair's_order": {"agree": 3, "disagree": 0}, "mean_difference": 0.263, "mean_absolute_difference_as_percent_of_the_mean_size": 12.9, "mean_absolute_difference_in_changes_between_members_as_percent_of_their_mean_size": 9.0}, "RPBE-D3 against r²SCAN+rVV10": {"on_each_member's_sign": {"agree": 3, "disagree": 0}, "on_each_pair's_order": {"agree": 3, "disagree": 0}, "mean_difference": 0.48, "mean_absolute_difference_as_percent_of_the_mean_size": 23.6, "mean_absolute_difference_in_changes_between_members_as_percent_of_their_mean_size": 17.9}, "HSE06-D3 against r²SCAN+rVV10": {"on_each_member's_sign": {"agree": 3, "disagree": 0}, "on_each_pair's_order": {"agree": 3, "disagree": 0}, "mean_difference": -0.0633, "mean_absolute_difference_as_percent_of_the_mean_size": 3.1, "mean_absolute_difference_in_changes_between_members_as_percent_of_their_mean_size": 5.8}, "ωB97M-V against r²SCAN+rVV10": {"on_each_member's_sign": {"agree": 3, "disagree": 0}, "on_each_pair's_order": {"agree": 3, "disagree": 0}, "mean_difference": 0.0833, "mean_absolute_difference_as_percent_of_the_mean_size": 4.1, "mean_absolute_difference_in_changes_between_members_as_percent_of_their_mean_size": 5.8}}}]}